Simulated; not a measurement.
{"film": "amorphous Ga–Zn oxide (Ga:Zn = 1:5)", "defect": "one added F", "series": "Added F atoms in amorphous Ga–Zn oxide (Ga:Zn = 1:5), from site to site", "method": "Plane-wave PAW DFT in our DFT code, at the one k-point (¼, ¼, ¼) and at the film's own fixed lattice. r²SCAN found the structures, with the middle of a smooth cutoff at 330 eV in the searches and then at 540 eV. HSE06, DD-PBE0 and HISS are single points at those structures, at 510 eV. DD-PBE0 has 1/ε∞ = 0.288 of exact exchange, by the film's calculated ε∞, and HISS is a double range-separated hybrid. An even number of electrons was relaxed without spin, and then tested for a lower magnetic state in r²SCAN, but not in the hybrids. \"HSE06, relaxed\" is no single point, but has each structure converged again in HSE06. At each charge DFT relaxed starting structures about the site. Where a first round of those gave a form of the wanted sort, with an even number of electrons, a learned potential proposed more. The lowest form of that sort was taken, which needn't be the lowest in the cell. Where hops were searched, it then settled, step by step, into any lower minimum that it reaches with its charge kept, either over less than 0.2 eV or, if that minimum is no hop away, by a way no higher than its lowest hop. The film wasn't annealed about it. Only the ion F⁻ was searched, between the film's atoms or in the place of an O that it pushes out. The first starts lay within about 3.5 Å of the chosen O, and were followed wherever they relaxed to. A hop moves the defect by over 1.5 Å, or changes which anions are bonded to each other. It keeps its charge all the way, and in r²SCAN has a barrier back of at least 0.15 eV. Ways on which the charge leaves for a band weren't aimed at, and don't count. A move of under 2.5 Å counts only if the ion both loses a metal and gains one. Changing places with an O was hardly searched. A hop may only cross the void that it's in, and leaving that can take several times as much, so the lowest doesn't show how mobile it is. A hop's barrier is r²SCAN's highest saddle over the start, with no zero-point energy or correction for images. Where it has several, those within 0.1 eV of that one were tested too, and some lower ones, as where its prefactor is large. Its rate adds the waiting time over any of them that lengthens the wait by a quarter or more in some method. An untested one may still be the slowest. A rate is along that one way, and counts no time in any minimum but the start. A hop's end may fall further. A single hop may be undone, so these aren't the activation energies of diffusion. Climbing-image nudged elastic bands (NEBs) ran towards the likeliest neighbouring minima. A saddle was sought at each hump, and any that converged was relaxed down both sides, until saddles, or NEBs with no hump, joined the two ends, or a few rounds had run. The lowest hops found are given, with each sort of end in turn. Rates are from harmonic transition-state theory with quantum modes and no thermal expansion, times Skodje and Truhlar's tunnelling factor for a parabolic barrier. A prefactor is one saddle's rate divided by exp(−barrier/kT), so it includes the zero-point energy, which the barrier leaves out. Every method's rate has r²SCAN's prefactor, in which any other mode within 15 cm⁻¹ of zero counts as 15. The modes are the whole cell's, at the lower cutoff. Structures and charges are r²SCAN's. A way that was still unjoined after a few rounds of NEBs was dropped, unless those put it under every joined hop, in which case more were run. In, Ga and Zn count as bonded to O, F or N within 2.65, 2.35 and 2.5 Å, and to Cl within 0.35 more. Two anions are bonded within 2.1 Å, or 2.3 with Cl. A metal's count of O leaves out an added O₂. Its bond to O is broken or made if it passes that length by 0.15 Å on both sides.", "film's_making": "The film is modelled by 7 cubic, periodic and stoichiometric cells of 150 atoms, with no surface and no hydrogen of their own. A learned potential cooled each from a melt, at 30 K/ps from 1,900 to 700 K, at no pressure. Most compositions were cooled more slowly, but those like this one then tend to crystallise. 1 more of this film's cells was dropped for beginning to crystallise. r²SCAN relaxed the cells to zero pressure, though a cube keeps a shear stress of about 1 GPa, and aged them: it put a vacancy (neutral, and +2) or a proton at each O, or a hydride beside each metal atom, relaxed, undid that and relaxed again, and kept any form that was over 0.04 eV lower with no O–O or metal–metal bond. A wider search can still find lower ones. A sputtered or ALD film isn't made so, and its structure may differ.", "known_errors": "At 14 sites of seven such defects in two compositions, r²SCAN's search was repeated with about twice the starts and paths. Two, of F and Cl in an O's place, found lower starts and hadn't ended. Of the others' 14 lowest barriers, eight stayed within 0.05 eV, and six fell, by 3 to 23%, so a lower hop is often missed. Converged again in cells four times as large, in r²SCAN at the lower cutoff, 13 barriers moved by 0.06 eV (root mean square; 4% of their mean), and one of them by about 20%. Another, which moves 26 atoms, didn't converge there. At the same structures, 94 r²SCAN barriers, none of them O₂'s, differed in VASP by 0.05 eV (root mean square; 4% of their mean), and the oxide ion's by 9%. Against the RPA at the same structures, 131 barriers of F, Cl, N₂ and the oxide ion differed by 8% in r²SCAN, 4% in HSE06, 5% in DD-PBE0 and 14% in HISS (root mean squares, over their mean of 1.3 eV). These defects' prefactors weren't tested, and nor was the harmonic approximation.", "lab_check": "We know of no measured barrier or rate that is surely this defect's, so these values are unchecked.", "cell": {"atoms": "Ga12 Zn60 O78", "side_Å": 12.24, "film's_density_g/cm³": 5.27}, "site": "cell 6, site 91, an O that was chosen at random, apart from its cell's others", "charges": [{"charge": "−1", "start": {"it_is": "a fluoride ion", "its_anions": [{"atom": "F", "its_metals_(and_how_many_O_each_has)": "Ga at 1.99 Å (4 O), Zn at 2.13 Å (3 O), Zn at 2.19 Å (4 O)", "Bader_charge_e": -0.81}]}, "search": "21 relaxations at neighbouring places, 28 NEBs and 31 saddles, some of which may be the same", "hops": [{"hop": "F moves to another place", "its_move_Å": 3.1, "its_metals": {"kept": "Ga", "lost": "Zn2", "gained": "Zn2"}, "saddles_on_the_way": 2, "film's_change": {"furthest_move": "F by 3.10 Å", "move_over_0.5_Å": "1 F, 4 O and 2 Zn", "bonds_broken": "3 Zn–O", "bonds_made": "4 Zn–O"}, "saddle": {"its_unstable_mode_moves_most": "F", "its_anions": [{"atom": "F", "its_metals_(and_how_many_O_each_has)": "Ga at 1.87 Å (4 O), Zn at 2.24 Å (4 O)", "Bader_charge_e": -0.81}], "atoms_within_3.5_Å_of_the_moving_F_xyz": "F 0.00 0.00 0.00; Ga -0.16 1.80 -0.51; Zn -0.39 -1.61 1.51; O -0.32 1.00 -2.29; O -0.67 1.96 1.44; O 1.08 -2.26 0.43; Zn -2.21 0.68 1.45; Zn 2.58 -1.10 0.05; O -2.37 -1.26 1.20; Zn 1.20 -0.21 -2.73; Zn 0.26 -2.84 -1.20; O -0.03 -0.48 3.12; O 1.36 2.77 -0.90; O 2.82 0.10 -1.62; Zn -2.09 0.45 -2.63", "imaginary_wavenumber_cm⁻¹": 78}, "end": {"it_is": "a fluoride ion", "its_anions": [{"atom": "F", "its_metals_(and_how_many_O_each_has)": "Ga at 2.02 Å (4 O), Zn at 2.03 Å (3 O), Zn at 2.13 Å (4 O)", "Bader_charge_e": -0.8}]}, "end_over_the_start_eV": {"r²SCAN": 0.4, "HSE06": 0.4, "DD-PBE0": 0.41, "HISS": 0.43, "HSE06, relaxed": 0.4}, "barrier_eV": {"r²SCAN": 0.74, "HSE06": 0.75, "DD-PBE0": 0.77, "HISS": 0.85, "HSE06, relaxed": 0.75}, "barrier's_range_across_methods": {"eV": 0.1, "percent_of_their_mean": 13}, "zero-point_change_eV": -0.01, "rates": {"100 °C": {"prefactor_THz": 0.82, "log10_of_the_rate_per_second": {"r²SCAN": 1.9, "HSE06": 1.7, "DD-PBE0": 1.5, "HISS": 0.5, "HSE06, relaxed": 1.7}, "range_in_decades": 1.4}, "250 °C": {"prefactor_THz": 0.76, "log10_of_the_rate_per_second": {"r²SCAN": 4.7, "HSE06": 4.6, "DD-PBE0": 4.4, "HISS": 3.7, "HSE06, relaxed": 4.6}, "range_in_decades": 1.0}, "400 °C": {"prefactor_THz": 0.74, "log10_of_the_rate_per_second": {"r²SCAN": 6.3, "HSE06": 6.2, "DD-PBE0": 6.1, "HISS": 5.5, "HSE06, relaxed": 6.2}, "range_in_decades": 0.8}}}, {"hop": "F moves to another place", "its_move_Å": 3.96, "its_metals": {"kept": "none", "lost": "GaZn2", "gained": "Zn2"}, "saddles_on_the_way": 2, "film's_change": {"furthest_move": "F by 3.96 Å", "move_over_0.5_Å": "1 F and 1 O", "bonds_broken": "1 Zn–O", "bonds_made": "2 Zn–O"}, "saddle": {"its_unstable_mode_moves_most": "F", "its_anions": [{"atom": "F", "its_metals_(and_how_many_O_each_has)": "Zn at 2.01 Å (4 O), Zn at 2.09 Å (3 O), Zn at 2.12 Å (4 O)", "Bader_charge_e": -0.81}], "atoms_within_3.5_Å_of_the_moving_F_xyz": "F 0.00 0.00 0.00; Zn 1.75 -0.61 0.79; Zn -1.12 -0.81 1.56; Zn 0.86 1.61 -1.08; O -2.29 -0.55 -0.12; Ga -1.50 -0.48 -1.87; O 2.36 0.29 -0.82; O 0.59 -0.44 2.41; O -0.04 0.46 -2.54; O -0.95 2.46 -0.66; Zn -2.38 1.49 0.29; O 1.86 -2.64 0.50; Zn 1.85 -0.20 -2.69", "imaginary_wavenumber_cm⁻¹": 109}, "end": {"it_is": "a fluoride ion", "its_anions": [{"atom": "F", "its_metals_(and_how_many_O_each_has)": "Zn at 1.96 Å (4 O), Zn at 2.08 Å (4 O)", "Bader_charge_e": -0.8}]}, "end_over_the_start_eV": {"r²SCAN": 0.33, "HSE06": 0.32, "DD-PBE0": 0.33, "HISS": 0.37, "HSE06, relaxed": 0.32}, "barrier_eV": {"r²SCAN": 1.08, "HSE06": 1.1, "DD-PBE0": 1.11, "HISS": 1.18, "HSE06, relaxed": 1.1}, "barrier's_range_across_methods": {"eV": 0.1, "percent_of_their_mean": 9}, "zero-point_change_eV": -0.02, "rates": {"100 °C": {"prefactor_THz": 5.0, "log10_of_the_rate_per_second": {"r²SCAN": -1.9, "HSE06": -2.2, "DD-PBE0": -2.3, "HISS": -3.2, "HSE06, relaxed": -2.2}, "range_in_decades": 1.3}, "250 °C": {"prefactor_THz": 4.8, "log10_of_the_rate_per_second": {"r²SCAN": 2.3, "HSE06": 2.1, "DD-PBE0": 2.0, "HISS": 1.3, "HSE06, relaxed": 2.1}, "range_in_decades": 0.9}, "400 °C": {"prefactor_THz": 4.7, "log10_of_the_rate_per_second": {"r²SCAN": 4.6, "HSE06": 4.4, "DD-PBE0": 4.4, "HISS": 3.8, "HSE06, relaxed": 4.4}, "range_in_decades": 0.7}}}], "barriers_of_the_other_hops_that_were_found,_in_r²SCAN_at_the_lower_cutoff_eV": [1.47, 1.53, 1.94, 1.98]}], "note_on_the_runs": "A run of rough relaxations has up to four, with the time of all and the steps of the longest.", "run_times": ["rough r²SCAN relaxations of a search, in our DFT code, 6 runs (151 atoms): 102 to 606 s each on 4 vCPUs (AMD EPYC, Intel Xeon).", "rough r²SCAN bands, with their saddles and descents, in our DFT code, 28 runs (151 atoms): 220 to 4,906 s each on 4 vCPUs (AMD EPYC, AMD EPYC 9755, Intel Xeon).", "r²SCAN saddle search and single point, in our DFT code, 2 runs (151 atoms): 268 to 270 s each on 8 vCPUs (AMD EPYC).", "single points in HSE06, DD-PBE0, HISS, with the search for lower states, in our DFT code, 4 runs (151 atoms): 35 to 48 s each on one H100.", "HSE06 saddle search and single point, in our DFT code, 2 runs (151 atoms): 21 s each on one H100.", "r²SCAN relaxation and single point, in our DFT code, 2 runs (151 atoms): 186 to 248 s each on 8 vCPUs (AMD EPYC, AMD EPYC 9755).", "HSE06 relaxation and single point, in our DFT code, 2 runs (151 atoms): 20 to 30 s each on one H100.", "the whole cell's rough r²SCAN force constants, by finite differences, in our DFT code, 3 runs (151 atoms): 148 to 179 s each on one H100."]}